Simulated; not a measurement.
{"formula": "Y7Ni16", "space_group": "I-42m", "property": "orbital make-up of the electronic states", "method": {"name": "r²SCAN, with Löwdin's projections of the states", "program": "our DFT code", "known_error": "In our tests on 61 crystals, our DFT code and VASP agreed within 0.05 eV on a centre and 1 point on a share nine times in ten, but another choice of orbitals often changes a share by 10 to 60% of itself, and typically moves a centre by 0.1 eV, or by 0.3 for an early metal's d and 0.7 for a metal's p."}, "notes": ["Our DFT code projects the states on free atoms' orbitals, made orthogonal by Löwdin's method, and our own script averages over energy, so counts and shares are approximate.", "A shell's centre is the mean energy of the middle 80% of its filled states, over all its element's atoms, and its marks are the means around their 10% and 90% points. Its count includes its share of the bonds, so a formally empty shell has one too.", "Energies are from the Fermi level, and states are counted down to −12 eV, or −17 for Y 4d. A shell may have gaps between its marks, so its centre is a mean and needn't be a level. Weight in a distant band can pull a mark far out, and the centre too.", "Densities of states are of both spins, and are converged to about 5%, except beside narrow peaks and in dips. Those at the Fermi level are averaged over about 0.1 eV, so beside a steep edge they take in its tail.", "The rest of the states lies in shells that aren't named, such as most elements' outer s, or in no orbital, as between the atoms. Most metals' empty p shells aren't projected on, so their neighbours' counts and shares take in part of that weight.", "The d shell of Y is wide enough to take in part of the neighbours' states, so its weight in the filled states and at the Fermi level can be too high."], "caution": "The crystal's structure or ground state is in some doubt; see the notes after the results.", "structure": {"cell": {"a": 7.083, "c": 14.08}, "sites": [["Y", "2a", 0, 0, 0], ["Y", "4d", 0, 0.5, 0.25], ["Y", "8i", 0.1983, 0.1983, 0.398], ["Ni", "8i", 0.1196, 0.1196, 0.1874], ["Ni", "8i", 0.1381, 0.1381, 0.6975], ["Ni", "16j", 0.114, 0.366, 0.0668]], "relaxed_in": "r²SCAN", "starting_structure": "a guess, made by putting other elements into another crystal's structure, and relaxing or resizing it with learned potentials"}, "values": {"filled_shells": {"Y 4d": {"electrons_per_atom": 2.3, "centre_eV": -2.56, "lower_mark_eV": -4.4, "upper_mark_eV": -0.7}, "Ni 3d": {"electrons_per_atom": 8.9, "centre_eV": -1.85, "lower_mark_eV": -3.1, "upper_mark_eV": -0.6}}, "states_at_the_fermi_level_per_eV_per_atom": 0.82, "mean_states_per_eV_per_atom_in_ranges_from_the_fermi_level": {"−1.5 to 0 eV": 1.76, "−0.3 to 0 eV": 1.13, "0 to 0.3 eV": 0.5, "0 to 1.5 eV": 0.6}, "shares_at_the_fermi_level_percent": {"Ni 3d": 67, "Y 4d": 16, "the rest": 17}, "states_at_the_fermi_level_per_eV_per_atom_of_its_element": {"Y 4d": 0.42, "Ni 3d": 0.79}}, "ground_state": {"method": "r²SCAN", "program": "our DFT code", "energy_above_hull_meV_per_atom": 1, "magnetic_order": "ferromagnetic", "kind_of_order_is_decided_in_this_method": false}, "notes_on_the_results": {"notes": ["Within 1.5 eV of the Fermi level the density of states, per eV and atom and averaged over about 0.1 eV, is highest (2.99) at −1.00 eV. Within 1.5 eV of the Fermi level it is lowest (0.38) at +0.25 eV.", "The remaining notes are on the crystal's structure and ground state.", "The magnetic order is undecided, since the lowest states are too close to rank with confidence. DFT often gives a metal weak moments that the real one lacks, so this one's may not be real."]}, "run_times": {"this_property": ["Our DFT code, r²SCAN single point with density of states (23 atoms, 6×6×6 k-mesh, 11×11×11 k-mesh for the density of states, spin-polarised): 4.2 min on 16 vCPUs (AMD EPYC)."]}}